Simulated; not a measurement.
{"material": "Pn-3m Ag₂O(100) on P4₂/mnm TiO₂(100)", "family": "junctions of semiconductors and insulators", "design": {"substrate": "TiO2", "film": "Ag2O", "fit": 1}, "method": "One abrupt interface between two stoichiometric slabs in vacuum, at 0 K, with the film strained to the substrate. Indices are on the axes of each space group's standard setting. Each crystal was relaxed beforehand in r²SCAN+rVV10 in VASP. The learned potential PET-MAD ranked its faces and endings, and with D3 chose the arrangement, and but for magnetic metals and some other magnets set the film's thinning and inner displacements and each slab's far face, which DFT holds as they are. r²SCAN+rVV10 in our DFT code (PAW, 480 eV, dipole correction) relaxed up to 6 Å on each side of the interface, and the same atoms of each slab alone, for up to three pairs of endings. The values are those of the pair with the highest work of separation less the cost of its two cuts, which is the potential's less what the bare slabs gain in DFT. Band edges are those of the unstrained bulk crystals in HSE06, plus any spin–orbit shift from r²SCAN in VASP, lined up by the atoms' potentials in each slab's middle, and followed to the interface along any field there.", "check_against_measurements": {"summary": "The valence offsets were compared with published measurements on 103 pairs, whatever face was measured, and the conduction offsets on 40, many of them derived from measured gaps. They were 0.91 and 0.93 eV off (root mean square). Half of the valence offsets were within 0.38 eV, but 19 missed by over 1 eV, and the worst by 3.9 eV. Sorted afterwards, those with a face that is said to be made neutral by a partly filled plane, or with a warning of a field, did no better than predicting no change, and those with a gap of over 6 eV were about 1.2 eV off. The work and the dipole are unchecked. About a fifth of the library was added after this comparison: most of its magnets, ordered alloys and semimetals, every crystal of over 24 atoms, and those with Pr, Nd or a noble gas.", "properties": {"valence offset": {"bar": "missed, with a mean error in a change of 0.92 eV, against a bar of 0.35 and 1.76 for predicting no change", "least_change_taken_as_resolved": "0.95 eV"}, "conduction offset": {"bar": "missed, with a mean error in a change of 0.70 eV, against a bar of 0.35 and 1.42 for predicting no change", "least_change_taken_as_resolved": "0.95 eV"}}}, "warnings": ["Nothing tests how far the two crystals would react in time, or whether this interface could be grown. Other faces, endings or oxygen contents can give very different values."], "caution": "Some of these results are doubtful; see the notes after them.", "substrate": {"formula": "TiO2", "space_group": "P4_2/mnm", "lattice_lengths_A": [4.587, 4.587, 2.957], "face": "(100)", "cells_in_the_ending": 1, "outer_planes_before_relaxing": "O, Ti at 0.9 Å, O at 1.8 Å, O at 2.3 Å", "on_the_relaxed_bare_face": "each element's outermost atom lies at a depth of 0.0 Å for O and 1.0 Å for Ti", "hse06_gap_eV": 3.37, "r2scan_rvv10_gap_without_spin_orbit_coupling_eV": 2.21, "spin_orbit_coupling_included": false, "bare_ionisation_energy_eV": 8.38, "bare_electron_affinity_eV": 5.0}, "film": {"formula": "Ag2O", "space_group": "Pn-3m", "lattice_lengths_A": [4.729, 4.729, 4.729], "face": "(100)", "cells_in_the_ending": 1, "outer_planes_before_relaxing": "Ag, O at 1.2 Å, Ag₂ at 2.4 Å (the cut goes through a plane of Ag₂, and leaves it partly filled, with Ag)", "on_the_relaxed_bare_face": "each element's outermost atom lies at a depth of 0.0 Å for Ag and 0.3 Å for O", "note": "The lattice lengths are the unstrained crystal's, and the bare levels the strained film's.", "hse06_gap_eV": 1.03, "r2scan_rvv10_gap_without_spin_orbit_coupling_eV": 0.24, "spin_orbit_coupling_included": true, "bare_ionisation_energy_eV": 5.52, "bare_electron_affinity_eV": 4.49}, "fit": "3 cells of Ag₂O(100) on 5 of TiO₂(100), with [010] along [010], in 67.8 Å² and 210 atoms; the film is strained by +4.2% and −3.0% in the plane and −1.2% along its normal", "values": {"valence_offset_eV": 1.0, "conduction_offset_eV": -1.34, "work_of_separation_J_per_m2": 1.38, "shortest_distance_across_A": 1.81, "interface_dipole_eV": -1.86, "alignment": "straddling (type I), with the lower conduction edge in Ag₂O and the higher valence edge in Ag₂O"}, "standard_errors": {}, "definitions": {"valence_offset_eV": "The film's valence edge less the substrate's.", "conduction_offset_eV": "The film's conduction edge less the substrate's.", "work_of_separation_J_per_m2": "The energy to part the interface into two relaxed slabs, with the film still strained.", "shortest_distance_across_A": "The shortest distance between an atom of the substrate and one of the film.", "interface_dipole_eV": "How far joining raises the film's levels against the substrate's, from where a common vacuum level puts them."}, "search": ["the learned potential PET-MAD, with D3's dispersion, relaxed 32 placings, and has a work of separation of 1.40 J/m² for this one", "TiO₂ ends, before relaxing and in one cell of its face, in O, Ti at 0.9 Å, O at 1.8 Å, O at 2.3 Å", "Ag₂O ends, before relaxing and in one cell of its face, in Ag, O at 1.2 Å, Ag₂ at 2.4 Å (the cut goes through a plane of Ag₂, and leaves it partly filled, with Ag)"], "other_endings": [], "bonding": "shortest distance across 1.81 Å (O–Ti, the film's atom first); contacts within 1.17 times their covalent radii and 0.7 Å of both atoms' shortest: O–Ti 2.9 per nm² at 1.81–1.85 Å, Ag–O 5.9 per nm² at 2.18–2.41 Å", "structure": {"cell_A": [[0.0, 4.587, 0.0], [-14.787, 0.0, 0.0], [0.0, 0.0, 53.76]], "symbols": "O Ti O O Ti O O Ti O O Ti O O Ti O O Ti O O Ti O O Ti O O Ti O O Ti O O Ti O O Ti O O Ti O O Ti O O Ti O O Ti O O Ti O O Ti O O Ti O O Ti O O Ti O O Ti O O Ti O O Ti O O Ti O O Ti O O Ti O O Ti O O Ti O O Ti O O Ti O O Ti O O Ti O O Ti O O Ti O O Ti O O Ti O O Ti O O Ti O O Ti O Ag O Ag Ag O Ag Ag O Ag Ag O Ag Ag O Ag Ag O Ag Ag O Ag Ag O Ag Ag O Ag Ag O Ag Ag O Ag Ag O Ag Ag O Ag Ag O Ag Ag O Ag Ag O Ag Ag O Ag Ag O Ag Ag O Ag Ag O Ag Ag O Ag Ag O Ag Ag O Ag Ag O Ag Ag O Ag Ag O Ag Ag O Ag Ag O Ag Ag O Ag Ag O Ag", "substrate_atoms": 120, "positions_from_the_learned_potential_A": [[-11.83, 1.71, 6.63], [-10.35, 2.21, 7.6], [-11.83, 3.41, 8.39], [-10.35, 1.0, 8.97], [-11.84, 4.55, 9.85], [-10.35, 3.74, 10.74], [-11.83, 1.45, 11.25], [-10.35, 2.29, 12.16], [-11.83, 3.19, 13.06], [-10.35, 0.9, 13.55], [-11.83, 0.0, 14.45], [-10.35, 3.69, 15.35], [-11.83, 1.4, 15.85], [-10.35, 2.29, 16.75], [-11.83, 3.19, 17.64], [-10.35, 0.9, 18.14], [-11.83, 0.0, 19.04], [-10.36, 3.68, 19.9], [-11.85, 1.37, 20.48], [-10.35, 2.19, 21.18], [-11.82, 3.31, 22.13], [-10.34, 1.15, 22.81], [-11.8, 4.56, 23.41], [-10.34, 3.94, 24.45], [-8.87, 1.71, 6.63], [-7.4, 2.21, 7.6], [-8.87, 3.41, 8.39], [-7.39, 1.0, 8.97], [-8.88, 4.55, 9.85], [-7.39, 3.74, 10.74], [-8.87, 1.45, 11.25], [-7.39, 2.29, 12.16], [-8.87, 3.19, 13.06], [-7.39, 0.9, 13.55], [-8.87, 0.0, 14.45], [-7.39, 3.69, 15.35], [-8.87, 1.4, 15.85], [-7.39, 2.29, 16.75], [-8.87, 3.19, 17.64], [-7.39, 0.9, 18.14], [-8.87, 0.0, 19.04], [-7.39, 3.71, 19.91], [-8.86, 1.38, 20.46], [-7.31, 2.38, 21.43], [-8.88, 3.31, 22.13], [-7.42, 1.16, 22.88], [-8.87, 4.52, 23.45], [-7.46, 3.99, 24.59], [-5.92, 1.71, 6.63], [-4.44, 2.21, 7.6], [-5.91, 3.41, 8.39], [-4.44, 1.0, 8.97], [-5.92, 4.55, 9.85], [-4.44, 3.74, 10.74], [-5.91, 1.45, 11.25], [-4.44, 2.29, 12.16], [-5.91, 3.19, 13.06], [-4.44, 0.9, 13.55], [-5.91, 0.0, 14.45], [-4.44, 3.69, 15.35], [-5.91, 1.4, 15.85], [-4.44, 2.29, 16.75], [-5.91, 3.19, 17.64], [-4.44, 0.9, 18.14], [-5.91, 0.0, 19.04], [-4.44, 3.7, 19.91], [-5.92, 1.4, 20.47], [-4.5, 2.31, 21.33], [-5.9, 3.29, 22.2], [-4.43, 1.12, 22.85], [-5.84, 0.32, 23.99], [-4.33, 3.97, 24.6], [-2.96, 1.71, 6.63], [-1.48, 2.21, 7.6], [-2.95, 3.41, 8.39], [-1.48, 1.0, 8.97], [-2.97, 4.55, 9.85], [-1.48, 3.74, 10.74], [-2.96, 1.45, 11.25], [-1.48, 2.29, 12.16], [-2.96, 3.19, 13.06], [-1.48, 0.9, 13.55], [-2.96, 0.0, 14.45], [-1.48, 3.69, 15.35], [-2.96, 1.4, 15.85], [-1.48, 2.29, 16.75], [-2.96, 3.19, 17.64], [-1.48, 0.9, 18.14], [-2.96, 0.0, 19.04], [-1.46, 3.7, 19.93], [-2.94, 1.38, 20.49], [-1.47, 2.24, 21.34], [-2.97, 3.3, 22.11], [-1.49, 1.12, 22.91], [-2.97, 4.51, 23.42], [-1.58, 3.78, 24.46], [-0.0, 1.71, 6.63], [-13.31, 2.21, 7.6], [-14.78, 3.41, 8.39], [-13.31, 1.0, 8.97], [-0.01, 4.55, 9.85], [-13.31, 3.74, 10.74], [-14.79, 1.45, 11.25], [-13.31, 2.29, 12.16], [0.0, 3.19, 13.06], [-13.31, 0.9, 13.55], [0.0, 0.0, 14.45], [-13.31, 3.69, 15.35], [0.0, 1.4, 15.85], [-13.31, 2.29, 16.75], [0.0, 3.19, 17.64], [-13.31, 0.9, 18.14], [0.0, 0.0, 19.04], [-13.32, 3.7, 19.93], [-14.78, 1.4, 20.51], [-13.42, 2.39, 21.45], [-14.78, 3.3, 22.25], [-13.32, 1.12, 22.94], [-14.77, 0.09, 23.96], [-13.18, 3.83, 24.54], [-14.41, 0.1, 47.13], [-12.78, 3.28, 46.91], [-14.06, 2.35, 45.61], [-11.79, 4.57, 45.69], [-0.75, 1.29, 44.58], [-14.35, 0.11, 43.37], [-11.86, 2.4, 43.38], [-13.12, 3.53, 42.2], [-14.35, 2.38, 41.03], [-11.89, 0.09, 41.03], [-0.8, 1.24, 39.86], [-14.36, 0.09, 38.7], [-11.89, 2.38, 38.69], [-13.12, 3.53, 37.53], [-14.35, 2.38, 36.36], [-11.89, 0.09, 36.36], [-0.8, 1.24, 35.19], [-14.36, 0.09, 34.02], [-11.89, 2.38, 34.02], [-13.12, 3.53, 32.86], [-14.35, 2.38, 31.69], [-11.89, 0.09, 31.69], [-0.8, 1.24, 30.52], [-14.31, 0.1, 29.39], [-11.95, 2.41, 29.43], [-13.1, 3.59, 28.18], [-14.11, 2.23, 26.99], [-11.55, 0.16, 27.33], [-0.18, 0.98, 25.58], [-11.79, 2.4, 25.5], [-9.48, 0.1, 47.13], [-7.85, 3.28, 46.91], [-9.13, 2.35, 45.61], [-6.86, 4.57, 45.69], [-10.6, 1.29, 44.58], [-9.42, 0.11, 43.37], [-6.93, 2.4, 43.38], [-8.19, 3.53, 42.2], [-9.42, 2.38, 41.03], [-6.96, 0.09, 41.03], [-10.66, 1.24, 39.86], [-9.43, 0.09, 38.7], [-6.96, 2.38, 38.69], [-8.19, 3.53, 37.53], [-9.42, 2.38, 36.36], [-6.96, 0.09, 36.36], [-10.66, 1.24, 35.19], [-9.43, 0.09, 34.02], [-6.96, 2.38, 34.02], [-8.19, 3.53, 32.86], [-9.42, 2.38, 31.69], [-6.96, 0.09, 31.69], [-10.66, 1.24, 30.52], [-9.09, 0.39, 29.51], [-6.69, 2.6, 29.36], [-7.74, 4.0, 28.33], [-9.42, 2.78, 27.79], [-6.6, 0.52, 27.03], [-10.17, 1.38, 26.44], [-8.32, 2.1, 25.39], [-4.55, 0.1, 47.13], [-2.92, 3.28, 46.91], [-4.2, 2.35, 45.61], [-1.93, 4.57, 45.69], [-5.68, 1.29, 44.58], [-4.49, 0.11, 43.37], [-2.0, 2.4, 43.38], [-3.26, 3.53, 42.2], [-4.5, 2.38, 41.03], [-2.03, 0.09, 41.03], [-5.73, 1.24, 39.86], [-4.5, 0.09, 38.7], [-2.03, 2.38, 38.69], [-3.26, 3.53, 37.53], [-4.5, 2.38, 36.36], [-2.03, 0.09, 36.36], [-5.73, 1.24, 35.19], [-4.5, 0.09, 34.02], [-2.03, 2.38, 34.02], [-3.26, 3.53, 32.86], [-4.5, 2.38, 31.69], [-2.03, 0.09, 31.69], [-5.73, 1.24, 30.52], [-4.42, 0.12, 29.26], [-2.04, 2.34, 29.22], [-3.18, 3.59, 27.98], [-4.66, 2.7, 26.71], [-1.39, 4.53, 27.18], [-5.84, 1.52, 25.35], [-2.17, 2.12, 25.75]], "relaxed_positions_A": [[-11.83, 1.71, 6.63], [-10.35, 2.21, 7.6], [-11.83, 3.41, 8.39], [-10.35, 1.0, 8.97], [-11.84, 4.55, 9.85], [-10.35, 3.74, 10.74], [-11.83, 1.45, 11.25], [-10.35, 2.29, 12.16], [-11.83, 3.19, 13.06], [-10.35, 0.9, 13.55], [-11.83, 0.0, 14.45], [-10.35, 3.69, 15.35], [-11.83, 1.4, 15.85], [-10.35, 2.29, 16.75], [-11.83, 3.19, 17.64], [-10.35, 0.9, 18.14], [-11.83, 0.0, 19.04], [-10.35, 3.68, 19.9], [-11.85, 1.36, 20.48], [-10.35, 2.2, 21.19], [-11.81, 3.31, 22.14], [-10.34, 1.14, 22.8], [-11.79, 4.56, 23.42], [-10.33, 3.95, 24.46], [-8.87, 1.71, 6.63], [-7.4, 2.21, 7.6], [-8.87, 3.41, 8.39], [-7.39, 1.0, 8.97], [-8.88, 4.55, 9.85], [-7.39, 3.74, 10.74], [-8.87, 1.45, 11.25], [-7.39, 2.29, 12.16], [-8.87, 3.19, 13.06], [-7.39, 0.9, 13.55], [-8.87, 0.0, 14.45], [-7.39, 3.69, 15.35], [-8.87, 1.4, 15.85], [-7.39, 2.29, 16.75], [-8.87, 3.19, 17.64], [-7.39, 0.9, 18.14], [-8.87, 0.0, 19.04], [-7.39, 3.7, 19.91], [-8.86, 1.38, 20.46], [-7.31, 2.37, 21.43], [-8.88, 3.31, 22.13], [-7.41, 1.16, 22.88], [-8.85, 4.52, 23.46], [-7.45, 3.96, 24.58], [-5.92, 1.71, 6.63], [-4.44, 2.21, 7.6], [-5.91, 3.41, 8.39], [-4.44, 1.0, 8.97], [-5.92, 4.55, 9.85], [-4.44, 3.74, 10.74], [-5.91, 1.45, 11.25], [-4.44, 2.29, 12.16], [-5.91, 3.19, 13.06], [-4.44, 0.9, 13.55], [-5.91, 0.0, 14.45], [-4.44, 3.69, 15.35], [-5.91, 1.4, 15.85], [-4.44, 2.29, 16.75], [-5.91, 3.19, 17.64], [-4.44, 0.9, 18.14], [-5.91, 0.0, 19.04], [-4.44, 3.69, 19.91], [-5.92, 1.4, 20.47], [-4.5, 2.31, 21.34], [-5.89, 3.28, 22.2], [-4.43, 1.1, 22.84], [-5.84, 0.31, 24.01], [-4.32, 3.98, 24.62], [-2.96, 1.71, 6.63], [-1.48, 2.21, 7.6], [-2.95, 3.41, 8.39], [-1.48, 1.0, 8.97], [-2.97, 4.55, 9.85], [-1.48, 3.74, 10.74], [-2.96, 1.45, 11.25], [-1.48, 2.29, 12.16], [-2.96, 3.19, 13.06], [-1.48, 0.9, 13.55], [-2.96, 0.0, 14.45], [-1.48, 3.69, 15.35], [-2.96, 1.4, 15.85], [-1.48, 2.29, 16.75], [-2.96, 3.19, 17.64], [-1.48, 0.9, 18.14], [-2.96, 0.0, 19.04], [-1.46, 3.69, 19.92], [-2.94, 1.37, 20.49], [-1.47, 2.25, 21.35], [-2.97, 3.29, 22.12], [-1.49, 1.11, 22.91], [-2.96, 4.51, 23.42], [-1.57, 3.76, 24.46], [-0.0, 1.71, 6.63], [-13.31, 2.21, 7.6], [-14.78, 3.41, 8.39], [-13.31, 1.0, 8.97], [-0.01, 4.55, 9.85], [-13.31, 3.74, 10.74], [-14.79, 1.45, 11.25], [-13.31, 2.29, 12.16], [0.0, 3.19, 13.06], [-13.31, 0.9, 13.55], [0.0, 0.0, 14.45], [-13.31, 3.69, 15.35], [0.0, 1.4, 15.85], [-13.31, 2.29, 16.75], [0.0, 3.19, 17.64], [-13.31, 0.9, 18.14], [0.0, 0.0, 19.04], [-13.32, 3.69, 19.93], [-14.78, 1.4, 20.51], [-13.41, 2.38, 21.44], [-14.78, 3.29, 22.25], [-13.31, 1.11, 22.94], [-14.74, 0.08, 23.96], [-13.16, 3.81, 24.55], [-14.43, 0.11, 47.11], [-12.79, 3.3, 46.89], [-14.08, 2.37, 45.59], [-11.81, 4.59, 45.66], [-0.76, 1.31, 44.56], [-14.37, 0.13, 43.34], [-11.88, 2.42, 43.35], [-13.14, 3.55, 42.18], [-14.37, 2.4, 41.01], [-11.91, 0.11, 41.01], [-0.82, 1.26, 39.84], [-14.37, 0.11, 38.67], [-11.91, 2.4, 38.67], [-13.14, 3.55, 37.5], [-14.37, 2.4, 36.34], [-11.91, 0.11, 36.34], [-0.82, 1.26, 35.17], [-14.37, 0.11, 34.0], [-11.91, 2.4, 34.0], [-13.14, 3.55, 32.83], [-14.37, 2.4, 31.66], [-11.91, 0.11, 31.66], [-0.82, 1.26, 30.5], [-14.35, 0.11, 29.37], [-11.95, 2.44, 29.39], [-13.14, 3.59, 28.16], [-14.16, 2.21, 27.0], [-11.58, 0.16, 27.35], [-0.19, 0.98, 25.56], [-11.8, 2.38, 25.53], [-9.5, 0.11, 47.11], [-7.86, 3.3, 46.89], [-9.15, 2.37, 45.59], [-6.88, 4.59, 45.66], [-10.62, 1.31, 44.56], [-9.44, 0.13, 43.34], [-6.95, 2.42, 43.35], [-8.21, 3.55, 42.18], [-9.44, 2.4, 41.01], [-6.98, 0.11, 41.01], [-10.68, 1.26, 39.84], [-9.44, 0.11, 38.67], [-6.98, 2.4, 38.67], [-8.21, 3.55, 37.5], [-9.44, 2.4, 36.34], [-6.98, 0.11, 36.34], [-10.68, 1.26, 35.17], [-9.44, 0.11, 34.0], [-6.98, 2.4, 34.0], [-8.21, 3.55, 32.83], [-9.44, 2.4, 31.66], [-6.98, 0.11, 31.66], [-10.68, 1.26, 30.5], [-9.1, 0.41, 29.5], [-6.71, 2.64, 29.36], [-7.75, 4.03, 28.32], [-9.42, 2.8, 27.76], [-6.59, 0.57, 27.06], [-10.16, 1.36, 26.43], [-8.34, 2.09, 25.38], [-4.57, 0.11, 47.11], [-2.94, 3.3, 46.89], [-4.22, 2.37, 45.59], [-1.95, 4.59, 45.66], [-5.69, 1.31, 44.56], [-4.51, 0.13, 43.34], [-2.02, 2.42, 43.35], [-3.28, 3.55, 42.18], [-4.51, 2.4, 41.01], [-2.05, 0.11, 41.01], [-5.75, 1.26, 39.84], [-4.52, 0.11, 38.67], [-2.05, 2.4, 38.67], [-3.28, 3.55, 37.5], [-4.51, 2.4, 36.34], [-2.05, 0.11, 36.34], [-5.75, 1.26, 35.17], [-4.52, 0.11, 34.0], [-2.05, 2.4, 34.0], [-3.28, 3.55, 32.83], [-4.51, 2.4, 31.66], [-2.05, 0.11, 31.66], [-5.75, 1.26, 30.5], [-4.42, 0.17, 29.25], [-2.06, 2.35, 29.21], [-3.19, 3.61, 27.99], [-4.67, 2.71, 26.71], [-1.42, 4.5, 27.11], [-5.85, 1.53, 25.35], [-2.24, 2.06, 25.65]], "largest_force_eV_per_A": 0.063}, "notes_on_the_results": {"warnings": ["Ag₂O's bare levels, and so the dipole, are those of its partly filled plane, and may be far from a real surface's. So may the line-up, where the crystals hardly bond.", "The joined cell has rearranged, moving an atom of Ag in Ag₂O by 1.6 Å, and another search could end elsewhere.", "Alone, the slab of Ag₂O has rearranged, moving an atom of Ag by 1.4 Å, much as in the joined cell. Its bare levels are that slab's, and the work is measured against it."]}, "run_times": ["structure search with the learned potential PET-MAD and D3 (210 atoms): 452 s on 16 vCPUs (AMD EPYC).", "r²SCAN+rVV10 potentials and edges of a bulk crystal in our DFT code, 2 runs (6 atoms): 4 s each on 16 vCPUs (AMD EPYC).", "HSE06 band edges of a bulk crystal in our DFT code, 2 runs (6 atoms): 6 s each on 16 vCPUs (AMD EPYC).", "r²SCAN+rVV10 relaxation of a slab in our DFT code, 3 runs (90 to 210 atoms): 151 to 1,950 s each on 16 vCPUs (AMD EPYC).", "r²SCAN+rVV10 single point of a slab in our DFT code, 3 runs (90 to 210 atoms): 88 to 521 s each on 16 vCPUs (AMD EPYC)."]}